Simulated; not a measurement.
{"series": "Wet etching by OH⁻, with 3 further water molecules: SiR with three bridges to the cage Si₄(NH)₆", "what_changes": "the group R on the centre", "about": "These values are gathered from the members' own records, and the series may have further members that aren't given here. A pair of members is compared in the methods that have both. The methods disagree on it if two put it in opposite orders, each by more than any stated margin, and it's otherwise too close to tell if one is within that margin. Signs are counted likewise. A percentage is null where the mean size is within the margin. Agreement between methods doesn't show that they're right.", "quantities": [{"quantity": "the free-energy barrier at 25 °C, in kJ/mol, as the largest rise from the separate reactants, their complex or an intermediate", "methods_and_checks": ["Each cluster is a free molecule, whose name gives the bond that breaks after a dash, or as atoms 1 and 2 of its SMILES, and one step's rate isn't a film's etch rate. The functionals' values are def2-TZVPD single points by PySCF 2.15.1, in SMD water unless another continuum is named, on B3LYP-D4's structures, which a learned potential proposed, and with B3LYP-D4's vibrations. Any CCSD(T) is Psi4 1.11's DLPNO, with MP2's correction to the basis limit and ωB97M-V's solvation. The separate reactants are the cluster alone, and the etchant with its waters, each at 1 mol/L but for water, which is pure. Every method's barrier is along the path whose top is the lowest found by ωB97M-V, though it may start from a minimum beside that path, and every method's highest free energy is on that same path, which needn't be the lowest by the other methods. These calculations missed their check against measurements. ωB97M-V's barriers are 13 kJ/mol (17%) off on average for molecules in water, and order 49 of 53 clearly different pairs rightly, but its differences are about as far off as the measured ones are large. Against films' etch rates it's 27 kJ/mol (30%) off for Si, Ge and their compounds, and 44 (54%) too low for metals' oxides. It orders only 24 of 35 clear pairs of films rightly, and wrongly makes nitride faster than silica in dilute HF, and Ge slower than Si in H₂O₂.", "Water's own path also runs in such a bath, so a barrier above water's doesn't mean that this etchant slows the step."], "members": [{"member": "Si(NH₂)–NH at a corner of the cage Si₄(NH)₆, whose other corners bear H", "note": "Associative.", "ωB97M-V": 51.0, "PBE0-D3(BJ)": 54.5, "r²SCAN-D4": 48.4, "LC-ωPBE-D3(BJ)": 55.1, "ωB97M-V in C-PCM": 53.7}, {"member": "Si(OH)–NH at a corner of the cage Si₄(NH)₆, whose other corners bear H", "note": "Associative.", "ωB97M-V": 59.0, "PBE0-D3(BJ)": 63.5, "r²SCAN-D4": 63.6, "LC-ωPBE-D3(BJ)": 58.3, "ωB97M-V in C-PCM": 63.7}, {"member": "SiF–NH at a corner of the cage Si₄(NH)₆, whose other corners bear H", "note": "Associative.", "ωB97M-V": 51.0, "PBE0-D3(BJ)": 54.5, "r²SCAN-D4": 48.1, "LC-ωPBE-D3(BJ)": 56.3, "ωB97M-V in C-PCM": 51.3}, {"member": "SiH–NH at a corner of the cage Si₄(NH)₆, whose other corners bear H", "note": "Associative.", "ωB97M-V": 45.1, "PBE0-D3(BJ)": 46.8, "r²SCAN-D4": 42.3, "LC-ωPBE-D3(BJ)": 49.1, "ωB97M-V in C-PCM": 44.9}], "agreement": {"margin": 4.0, "all methods": {"on_each_member's_sign": {"agree": 4, "disagree": 0}, "on_each_pair's_order": {"agree": 3, "disagree": 0, "too_close_to_tell": 3}}, "PBE0-D3(BJ) against ωB97M-V": {"on_each_member's_sign": {"agree": 4, "disagree": 0}, "on_each_pair's_order": {"agree": 5, "disagree": 0, "too_close_to_tell": 1}, "mean_difference": 3.3, "mean_absolute_difference_as_percent_of_the_mean_size": 6.4, "mean_absolute_difference_in_changes_between_members_as_percent_of_their_mean_size": 20.1}, "r²SCAN-D4 against ωB97M-V": {"on_each_member's_sign": {"agree": 4, "disagree": 0}, "on_each_pair's_order": {"agree": 5, "disagree": 0, "too_close_to_tell": 1}, "mean_difference": -0.925, "mean_absolute_difference_as_percent_of_the_mean_size": 6.3, "mean_absolute_difference_in_changes_between_members_as_percent_of_their_mean_size": 54.4}, "LC-ωPBE-D3(BJ) against ωB97M-V": {"on_each_member's_sign": {"agree": 4, "disagree": 0}, "on_each_pair's_order": {"agree": 3, "disagree": 0, "too_close_to_tell": 3}, "mean_difference": 3.17, "mean_absolute_difference_as_percent_of_the_mean_size": 6.8, "mean_absolute_difference_in_changes_between_members_as_percent_of_their_mean_size": 43.4}, "ωB97M-V in C-PCM against ωB97M-V": {"on_each_member's_sign": {"agree": 4, "disagree": 0}, "on_each_pair's_order": {"agree": 5, "disagree": 0, "too_close_to_tell": 1}, "mean_difference": 1.88, "mean_absolute_difference_as_percent_of_the_mean_size": 3.8, "mean_absolute_difference_in_changes_between_members_as_percent_of_their_mean_size": 41.0}}}, {"quantity": "the path's highest free energy above the separate reactants at 25 °C, in kJ/mol", "methods_and_checks": ["Each cluster is a free molecule, whose name gives the bond that breaks after a dash, or as atoms 1 and 2 of its SMILES, and one step's rate isn't a film's etch rate. The functionals' values are def2-TZVPD single points by PySCF 2.15.1, in SMD water unless another continuum is named, on B3LYP-D4's structures, which a learned potential proposed, and with B3LYP-D4's vibrations. Any CCSD(T) is Psi4 1.11's DLPNO, with MP2's correction to the basis limit and ωB97M-V's solvation. The separate reactants are the cluster alone, and the etchant with its waters, each at 1 mol/L but for water, which is pure. Every method's barrier is along the path whose top is the lowest found by ωB97M-V, though it may start from a minimum beside that path, and every method's highest free energy is on that same path, which needn't be the lowest by the other methods. These calculations missed their check against measurements. ωB97M-V's barriers are 13 kJ/mol (17%) off on average for molecules in water, and order 49 of 53 clearly different pairs rightly, but its differences are about as far off as the measured ones are large. Against films' etch rates it's 27 kJ/mol (30%) off for Si, Ge and their compounds, and 44 (54%) too low for metals' oxides. It orders only 24 of 35 clear pairs of films rightly, and wrongly makes nitride faster than silica in dilute HF, and Ge slower than Si in H₂O₂.", "Water's own path also runs in such a bath, so a barrier above water's doesn't mean that this etchant slows the step."], "members": [{"member": "Si(NH₂)–NH at a corner of the cage Si₄(NH)₆, whose other corners bear H", "ωB97M-V": 51.0, "PBE0-D3(BJ)": 54.5, "r²SCAN-D4": 48.4, "LC-ωPBE-D3(BJ)": 55.1, "ωB97M-V in C-PCM": 53.7}, {"member": "Si(OH)–NH at a corner of the cage Si₄(NH)₆, whose other corners bear H", "ωB97M-V": 48.7, "PBE0-D3(BJ)": 49.6, "r²SCAN-D4": 46.2, "LC-ωPBE-D3(BJ)": 51.3, "ωB97M-V in C-PCM": 55.2}, {"member": "SiF–NH at a corner of the cage Si₄(NH)₆, whose other corners bear H", "ωB97M-V": 51.0, "PBE0-D3(BJ)": 54.5, "r²SCAN-D4": 48.1, "LC-ωPBE-D3(BJ)": 56.3, "ωB97M-V in C-PCM": 51.3}, {"member": "SiH–NH at a corner of the cage Si₄(NH)₆, whose other corners bear H", "ωB97M-V": 45.1, "PBE0-D3(BJ)": 46.8, "r²SCAN-D4": 42.3, "LC-ωPBE-D3(BJ)": 49.1, "ωB97M-V in C-PCM": 44.9}], "agreement": {"margin": 4.0, "all methods": {"on_each_member's_sign": {"agree": 4, "disagree": 0}, "on_each_pair's_order": {"agree": 2, "disagree": 0, "too_close_to_tell": 4}}, "PBE0-D3(BJ) against ωB97M-V": {"on_each_member's_sign": {"agree": 4, "disagree": 0}, "on_each_pair's_order": {"agree": 2, "disagree": 0, "too_close_to_tell": 4}, "mean_difference": 2.4, "mean_absolute_difference_as_percent_of_the_mean_size": 4.9, "mean_absolute_difference_in_changes_between_members_as_percent_of_their_mean_size": null}, "r²SCAN-D4 against ωB97M-V": {"on_each_member's_sign": {"agree": 4, "disagree": 0}, "on_each_pair's_order": {"agree": 2, "disagree": 0, "too_close_to_tell": 4}, "mean_difference": -2.7, "mean_absolute_difference_as_percent_of_the_mean_size": 5.5, "mean_absolute_difference_in_changes_between_members_as_percent_of_their_mean_size": null}, "LC-ωPBE-D3(BJ) against ωB97M-V": {"on_each_member's_sign": {"agree": 4, "disagree": 0}, "on_each_pair's_order": {"agree": 2, "disagree": 0, "too_close_to_tell": 4}, "mean_difference": 4.0, "mean_absolute_difference_as_percent_of_the_mean_size": 8.2, "mean_absolute_difference_in_changes_between_members_as_percent_of_their_mean_size": null}, "ωB97M-V in C-PCM against ωB97M-V": {"on_each_member's_sign": {"agree": 4, "disagree": 0}, "on_each_pair's_order": {"agree": 2, "disagree": 0, "too_close_to_tell": 4}, "mean_difference": 2.32, "mean_absolute_difference_as_percent_of_the_mean_size": 5.0, "mean_absolute_difference_in_changes_between_members_as_percent_of_their_mean_size": null}}}]}